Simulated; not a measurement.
{"series": "Wet etching of Ge(SiH₃)(OH)₂–SiH₃ by H₂O₂, as an oxidant", "what_changes": "the number of explicit waters", "about": "These values are gathered from the members' own records, and the series may have further members that aren't given here. A pair of members is compared in the methods that have both. The methods disagree on it if two put it in opposite orders, each by more than any stated margin, and it's otherwise too close to tell if one is within that margin. Signs are counted likewise. A percentage is null where the mean size is within the margin. Agreement between methods doesn't show that they're right.", "quantities": [{"quantity": "the free-energy barrier at 25 °C, in kJ/mol, as the largest rise from the separate reactants, their complex or an intermediate", "methods_and_checks": ["Each cluster is a free molecule, whose name gives the bond that breaks after a dash, or as atoms 1 and 2 of its SMILES, and one step's rate isn't a film's etch rate. The functionals' values are def2-TZVPD single points by PySCF 2.15.1, in SMD water unless another continuum is named, on B3LYP-D4's structures, which a learned potential proposed, and with B3LYP-D4's vibrations. Any CCSD(T) is Psi4 1.11's DLPNO, with MP2's correction to the basis limit and ωB97M-V's solvation. The separate reactants are the cluster alone, and the etchant with its waters, each at 1 mol/L but for water, which is pure. Every method's barrier is along the path whose top is the lowest found by ωB97M-V, though it may start from a minimum beside that path, and every method's highest free energy is on that same path, which needn't be the lowest by the other methods. These calculations missed their check against measurements. ωB97M-V's barriers are 13 kJ/mol (17%) off on average for molecules in water, and order 49 of 53 clearly different pairs rightly, but its differences are about as far off as the measured ones are large. Against films' etch rates it's 27 kJ/mol (30%) off for Si, Ge and their compounds, and 44 (54%) too low for metals' oxides. It orders only 24 of 35 clear pairs of films rightly, and wrongly makes nitride faster than silica in dilute HF, and Ge slower than Si in H₂O₂.", "In our oxidations by peroxides, ωB97M-V is on average 14 kJ/mol (about 12% of the barrier) above CCSD(T) at 100 highest saddles whose O–O is over 1.7 Å, by up to 49, but on average level with it at 292 shorter ones. So a barrier with a long O–O is probably too high, and its choice between two mechanisms with unlike O–O lengths is unreliable.", "The products' complex is the lowest oxidised form that was found, which may lie further steps beyond the last saddle."], "members": [{"member": "no further water molecules", "note": "Oxidation in several steps.", "ωB97M-V": 110.2, "PBE0-D3(BJ)": 111.4, "r²SCAN-D4": 102.2, "LC-ωPBE-D3(BJ)": 129.6, "CCSD(T)": 121.4, "ωB97M-V in C-PCM": 112.8}, {"member": "1 further water molecule", "note": "Oxidation in several steps.", "ωB97M-V": 90.2, "PBE0-D3(BJ)": 89.1, "r²SCAN-D4": 79.7, "LC-ωPBE-D3(BJ)": 120.5, "CCSD(T)": 101.2, "ωB97M-V in C-PCM": 90.1}, {"member": "2 further water molecules", "note": "Oxidation in several steps.", "ωB97M-V": 93.4, "PBE0-D3(BJ)": 86.1, "r²SCAN-D4": 72.8, "LC-ωPBE-D3(BJ)": 125.7, "ωB97M-V in C-PCM": 93.1}, {"member": "3 further water molecules", "note": "Oxidation in several steps.", "ωB97M-V": 84.9, "PBE0-D3(BJ)": 79.8, "r²SCAN-D4": 68.3, "LC-ωPBE-D3(BJ)": 110.6, "CCSD(T)": 98.0, "ωB97M-V in C-PCM": 86.0}, {"member": "4 further water molecules", "note": "Oxidation in several steps.", "ωB97M-V": 92.8, "PBE0-D3(BJ)": 80.3, "r²SCAN-D4": 61.6, "LC-ωPBE-D3(BJ)": 123.0, "ωB97M-V in C-PCM": 94.9}, {"member": "6 further water molecules", "note": "Oxidation in several steps.", "ωB97M-V": 81.8, "PBE0-D3(BJ)": 74.9, "r²SCAN-D4": 65.1, "LC-ωPBE-D3(BJ)": 105.7, "ωB97M-V in C-PCM": 91.6}], "agreement": {"margin": 4.0, "all methods": {"on_each_member's_sign": {"agree": 6, "disagree": 0}, "on_each_pair's_order": {"agree": 5, "disagree": 4, "too_close_to_tell": 6}}, "PBE0-D3(BJ) against ωB97M-V": {"on_each_member's_sign": {"agree": 6, "disagree": 0}, "on_each_pair's_order": {"agree": 10, "disagree": 0, "too_close_to_tell": 5}, "mean_difference": -5.28, "mean_absolute_difference_as_percent_of_the_mean_size": 6.2, "mean_absolute_difference_in_changes_between_members_as_percent_of_their_mean_size": 52.3}, "r²SCAN-D4 against ωB97M-V": {"on_each_member's_sign": {"agree": 6, "disagree": 0}, "on_each_pair's_order": {"agree": 9, "disagree": 1, "too_close_to_tell": 5}, "mean_difference": -17.3, "mean_absolute_difference_as_percent_of_the_mean_size": 18.7, "mean_absolute_difference_in_changes_between_members_as_percent_of_their_mean_size": 86.1}, "LC-ωPBE-D3(BJ) against ωB97M-V": {"on_each_member's_sign": {"agree": 6, "disagree": 0}, "on_each_pair's_order": {"agree": 10, "disagree": 0, "too_close_to_tell": 5}, "mean_difference": 27.0, "mean_absolute_difference_as_percent_of_the_mean_size": 29.2, "mean_absolute_difference_in_changes_between_members_as_percent_of_their_mean_size": 51.9}, "ωB97M-V in C-PCM against ωB97M-V": {"on_each_member's_sign": {"agree": 6, "disagree": 0}, "on_each_pair's_order": {"agree": 8, "disagree": 0, "too_close_to_tell": 7}, "mean_difference": 2.53, "mean_absolute_difference_as_percent_of_the_mean_size": 2.9, "mean_absolute_difference_in_changes_between_members_as_percent_of_their_mean_size": 35.0}, "CCSD(T) against ωB97M-V": {"on_each_member's_sign": {"agree": 3, "disagree": 0}, "on_each_pair's_order": {"agree": 2, "disagree": 0, "too_close_to_tell": 1}, "mean_difference": 11.8, "mean_absolute_difference_as_percent_of_the_mean_size": 12.4, "mean_absolute_difference_in_changes_between_members_as_percent_of_their_mean_size": 8.3}}}, {"quantity": "the path's highest free energy above the separate reactants at 25 °C, in kJ/mol", "methods_and_checks": ["Each cluster is a free molecule, whose name gives the bond that breaks after a dash, or as atoms 1 and 2 of its SMILES, and one step's rate isn't a film's etch rate. The functionals' values are def2-TZVPD single points by PySCF 2.15.1, in SMD water unless another continuum is named, on B3LYP-D4's structures, which a learned potential proposed, and with B3LYP-D4's vibrations. Any CCSD(T) is Psi4 1.11's DLPNO, with MP2's correction to the basis limit and ωB97M-V's solvation. The separate reactants are the cluster alone, and the etchant with its waters, each at 1 mol/L but for water, which is pure. Every method's barrier is along the path whose top is the lowest found by ωB97M-V, though it may start from a minimum beside that path, and every method's highest free energy is on that same path, which needn't be the lowest by the other methods. These calculations missed their check against measurements. ωB97M-V's barriers are 13 kJ/mol (17%) off on average for molecules in water, and order 49 of 53 clearly different pairs rightly, but its differences are about as far off as the measured ones are large. Against films' etch rates it's 27 kJ/mol (30%) off for Si, Ge and their compounds, and 44 (54%) too low for metals' oxides. It orders only 24 of 35 clear pairs of films rightly, and wrongly makes nitride faster than silica in dilute HF, and Ge slower than Si in H₂O₂.", "In our oxidations by peroxides, ωB97M-V is on average 14 kJ/mol (about 12% of the barrier) above CCSD(T) at 100 highest saddles whose O–O is over 1.7 Å, by up to 49, but on average level with it at 292 shorter ones. So a barrier with a long O–O is probably too high, and its choice between two mechanisms with unlike O–O lengths is unreliable.", "The products' complex is the lowest oxidised form that was found, which may lie further steps beyond the last saddle."], "members": [{"member": "no further water molecules", "ωB97M-V": 110.2, "PBE0-D3(BJ)": 111.4, "r²SCAN-D4": 102.2, "LC-ωPBE-D3(BJ)": 129.6, "CCSD(T)": 121.4, "ωB97M-V in C-PCM": 112.8}, {"member": "1 further water molecule", "ωB97M-V": 90.2, "PBE0-D3(BJ)": 89.1, "r²SCAN-D4": 79.7, "LC-ωPBE-D3(BJ)": 120.5, "CCSD(T)": 101.2, "ωB97M-V in C-PCM": 90.1}, {"member": "2 further water molecules", "ωB97M-V": 93.4, "PBE0-D3(BJ)": 86.1, "r²SCAN-D4": 72.8, "LC-ωPBE-D3(BJ)": 125.7, "ωB97M-V in C-PCM": 93.1}, {"member": "3 further water molecules", "ωB97M-V": 84.9, "PBE0-D3(BJ)": 79.8, "r²SCAN-D4": 68.3, "LC-ωPBE-D3(BJ)": 110.6, "CCSD(T)": 98.0, "ωB97M-V in C-PCM": 86.0}, {"member": "4 further water molecules", "ωB97M-V": 92.8, "PBE0-D3(BJ)": 80.3, "r²SCAN-D4": 61.6, "LC-ωPBE-D3(BJ)": 123.0, "ωB97M-V in C-PCM": 94.9}, {"member": "6 further water molecules", "ωB97M-V": 81.8, "PBE0-D3(BJ)": 74.9, "r²SCAN-D4": 65.1, "LC-ωPBE-D3(BJ)": 105.7, "ωB97M-V in C-PCM": 91.6}], "agreement": {"margin": 4.0, "all methods": {"on_each_member's_sign": {"agree": 6, "disagree": 0}, "on_each_pair's_order": {"agree": 5, "disagree": 4, "too_close_to_tell": 6}}, "PBE0-D3(BJ) against ωB97M-V": {"on_each_member's_sign": {"agree": 6, "disagree": 0}, "on_each_pair's_order": {"agree": 10, "disagree": 0, "too_close_to_tell": 5}, "mean_difference": -5.28, "mean_absolute_difference_as_percent_of_the_mean_size": 6.2, "mean_absolute_difference_in_changes_between_members_as_percent_of_their_mean_size": 52.3}, "r²SCAN-D4 against ωB97M-V": {"on_each_member's_sign": {"agree": 6, "disagree": 0}, "on_each_pair's_order": {"agree": 9, "disagree": 1, "too_close_to_tell": 5}, "mean_difference": -17.3, "mean_absolute_difference_as_percent_of_the_mean_size": 18.7, "mean_absolute_difference_in_changes_between_members_as_percent_of_their_mean_size": 86.1}, "LC-ωPBE-D3(BJ) against ωB97M-V": {"on_each_member's_sign": {"agree": 6, "disagree": 0}, "on_each_pair's_order": {"agree": 10, "disagree": 0, "too_close_to_tell": 5}, "mean_difference": 27.0, "mean_absolute_difference_as_percent_of_the_mean_size": 29.2, "mean_absolute_difference_in_changes_between_members_as_percent_of_their_mean_size": 51.9}, "ωB97M-V in C-PCM against ωB97M-V": {"on_each_member's_sign": {"agree": 6, "disagree": 0}, "on_each_pair's_order": {"agree": 8, "disagree": 0, "too_close_to_tell": 7}, "mean_difference": 2.53, "mean_absolute_difference_as_percent_of_the_mean_size": 2.9, "mean_absolute_difference_in_changes_between_members_as_percent_of_their_mean_size": 35.0}, "CCSD(T) against ωB97M-V": {"on_each_member's_sign": {"agree": 3, "disagree": 0}, "on_each_pair's_order": {"agree": 2, "disagree": 0, "too_close_to_tell": 1}, "mean_difference": 11.8, "mean_absolute_difference_as_percent_of_the_mean_size": 12.4, "mean_absolute_difference_in_changes_between_members_as_percent_of_their_mean_size": 8.3}}}]}